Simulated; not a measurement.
{"property": "binding of a point defect to a dislocation", "host": "Ta", "host_structure": "bcc", "dislocation": "⟨100⟩ edge dislocation", "burgers_vector": "⟨100⟩, 3.28 Å long", "line": "⟨011⟩", "glide_plane": "{011}", "defect": "interstitial H", "series": ["Interstitials at the ⟨100⟩ edge dislocation in Ta, by defect", "Interstitial H at the dislocations of Ta, by dislocation", "Interstitial H at the ⟨100⟩ edge dislocation in bcc elements, by host"], "definition": "The defect's energy in the perfect crystal less that at its best place found at the core, each over the same cell without it, so that a positive value means attraction. The defect is defined by the atoms added and removed, and may take any shape.", "cell": "A periodic cell of 408 atoms, 9.3 Å long along the line, has two straight dislocations of opposite sign. Each lies 19 Å from the nearest other, and the cell was strained to cancel its mean normal stresses across the line, which leaves shear stresses of up to 0.1 GPa. One dislocation takes the defect.", "method": "Plane-wave PAW DFT in our DFT code, at 0 K, with no vibrations or spin–orbit coupling. Every run has a cutoff of 330 eV (the middle of its fade, and below the program's default for many elements), with our DFT code's larger frozen core for Ta, and Gaussian smearing of 0.25 eV. PBEsol relaxed the structures, at its own lattice. The values in r²SCAN and RPBE are single points on those, scaled to each one's own volume. Each supercell's energy follows our DFT code's search for lower electronic states, magnetic ones included. The reference is a perfect supercell of 252 atoms with the same length along the line. Forces are under 0.02 eV/Å, with the atoms over 11 Å across the line from the defect held, on a 1×1×2 k-mesh that is shifted by a quarter step. Half-shifted meshes of 2×2×7 and 3×3×7 in the two cells, run from the same moments with no new search, change PBEsol's binding by -0.01 eV, which is added to each method's value. They also decide between places within 0.08 eV.", "search": "At the core the learned potential PET-MAD made 88 relaxations, from unlike hollows and other places and from random leaps. DFT relaxed 4 structures: the lowest of those. The perfect crystal was searched likewise, with 1 in DFT.", "known_errors": "This kind of calculation narrowly missed its check against measurements. r²SCAN gave 9 of 13 bindings within a factor of 1.5 (median error 18%), while H in Al, N in Fe, O in Ta and Ag in Al were 36 to 70% too weak. Differences between like cases had 13 of 16 signs right, but a median error of 53%, where 50% was allowed. That covers only the hosts Al, Fe, Ni, Cu, Ag, Ta and W. In a test with embedded-atom potentials, this cell bound a vacancy 25% more strongly in W and 1% more strongly in Fe than a cell over twice as wide. In 5 DFT repeats, a line at least half as long again changed the binding by 0.015 eV (3%) on average. In 11 random cases, a search twice as wide and from another seed changed none by over 0.03 eV (3%). On nine bindings in Al, Cu, Mo and W, eight of them in smaller cells, r²SCAN in VASP differed by 0.012 eV (2%) on average, and by at most 0.035 eV (9%). On 27 in Al, Nb and Ta it differed by 0.029 eV (4%) on average, and most for Fe, whose moments differed too: by 0.12 eV (14%) in Ta, and by 0.23 eV in Nb, where our DFT code found no binding. In 58 tests of r²SCAN, PBEsol and RPBE on small cells, these settings gave forces within 0.5% of those at 600 eV with the default cores.", "binding_energy_eV": {"PBEsol": 0.29, "r²SCAN": 0.28, "RPBE": 0.27}, "agreement": "All find attraction. They span 0.02 eV, or 7% of their mean size.", "by_place": {"about": "PBEsol's binding at each unlike place that it relaxed, on the relaxations' mesh, plus the finer meshes' change of the best place's binding. So the other rows can be 0.1 eV off.", "columns": ["x from the core's middle (Å)", "y", "the clean site's volume (% over the crystal's)", "nearest atoms", "binding (eV)"], "rows": [[-0.4, 2.4, 10.5, "4 Ta at 1.98–2.04 Å", 0.29], [0.6, 1.7, 12.6, "4 Ta at 2.00–2.41 Å", 0.21], [-1.6, 1.6, 11.2, "5 Ta at 2.04–2.49 Å", 0.17], [-0.9, 0.4, 4.4, "5 Ta at 1.99–2.24 Å", 0.07]]}, "structures_in_PBEsol": {"about": "Of the main states. Atoms are given in Å from the guest, with z along the line, and at the core y normal to {011}. The crystal's nearest neighbours are 2.84 Å apart. An interstitial's clean site is the six nearest atoms of the clean cell. A Löwdin charge depends on its basis, and suits only a comparison of the two places.", "clean_core": {"atoms_unlike_the_crystal's_by_common_neighbour_analysis_in_4.64_ang_of_line": {"other": 10}}, "at_the_core": {"ang_from_the_core's_middle": 2.4, "side": "away from the extra half-plane (stretched)", "clean_site's_Voronoi_volume_percent_over_the_crystal's": 10.5, "nearest_atoms": "4 Ta at 1.98–2.04 Å", "host_atoms_that_moved_over_0.3_bonds": 0, "Lowdin_charge_e": -0.15, "moment_added_to_the_cell_muB": 0.0, "atoms": ["H 0.00 0.00 0.00", "Ta -0.90 1.31 -1.18", "Ta 0.93 1.28 1.20", "Ta -1.43 -0.73 1.25", "Ta 1.33 -0.88 -1.27", "Ta 2.75 1.42 -1.15", "Ta -2.81 1.55 1.18", "Ta 3.15 -0.66 1.17", "Ta -3.21 -0.55 -1.13", "Ta -0.58 -3.30 1.19", "Ta 0.77 -3.51 -1.14", "Ta -1.37 -0.69 -3.44", "Ta 1.17 -0.85 3.50", "Ta 0.90 1.25 -3.46", "Ta -2.03 -3.00 -1.13", "Ta -0.88 1.27 3.49", "Ta 0.87 3.56 -1.15", "Ta -0.82 3.57 1.18", "Ta 2.20 -3.19 1.17"]}, "in_the_perfect_crystal": {"nearest_atoms": "4 Ta at 1.90 Å", "host_atoms_that_moved_over_0.3_bonds": 0, "Lowdin_charge_e": -0.1, "moment_added_to_the_cell_muB": 0.0, "atoms": ["H 0.00 0.00 0.00", "Ta 0.00 1.81 -0.59", "Ta -1.70 -0.61 -0.60", "Ta 1.70 -0.61 -0.60", "Ta 0.00 -0.60 1.81", "Ta 0.00 -0.59 -2.91", "Ta -1.65 1.75 1.75", "Ta 1.65 1.75 1.75", "Ta 0.00 -2.92 -0.58", "Ta 1.64 1.74 -2.90", "Ta -3.29 -0.58 1.74", "Ta -1.64 1.75 -2.90", "Ta -3.29 1.74 -0.58", "Ta 3.29 1.74 -0.58", "Ta 3.29 -0.58 1.74", "Ta -1.64 -2.91 1.74", "Ta 1.64 -2.91 1.74"]}}, "run_times": ["PBEsol relaxation of the host alone in the dipole's cell, with a search for lower electronic states, in our DFT code (408 atoms): 94 s on one H100.", "a search of a defect's sites and shapes, with the learned potential PET-MAD, 2 runs (252 to 408 atoms): 277 to 489 s each on 16 vCPUs (AMD EPYC).", "PBEsol relaxation of the defect in the dipole's cell, with a search for lower electronic states, in our DFT code, 4 runs (409 atoms): 93 to 102 s each on one H100.", "PBEsol single point of the host alone in the dipole's cell, on a finer mesh, in our DFT code (408 atoms): 31 s on one H100.", "PBEsol single point of the defect in the dipole's cell, on a finer mesh, in our DFT code (409 atoms): 30 s on one H100.", "r²SCAN single point of the defect in the dipole's cell, with a search for lower electronic states, in our DFT code (409 atoms): 132 s on one H100.", "r²SCAN single point of the host alone in the dipole's cell, with a search for lower electronic states, in our DFT code (408 atoms): 131 s on one H100.", "RPBE single point of the defect in the dipole's cell, with a search for lower electronic states, in our DFT code (409 atoms): 71 s on one H100.", "RPBE single point of the host alone in the dipole's cell, with a search for lower electronic states, in our DFT code (408 atoms): 87 s on one H100.", "PBEsol relaxation of the host alone in the perfect supercell, with a search for lower electronic states, in our DFT code (252 atoms): 33 s on one H100.", "PBEsol relaxation of the defect in the perfect supercell, with a search for lower electronic states, in our DFT code (253 atoms): 35 s on one H100.", "PBEsol single point of the host alone in the perfect supercell, on a finer mesh, in our DFT code (252 atoms): 27 s on one H100.", "PBEsol single point of the defect in the perfect supercell, on a finer mesh, in our DFT code (253 atoms): 25 s on one H100.", "r²SCAN single point of the defect in the perfect supercell, with a search for lower electronic states, in our DFT code (253 atoms): 54 s on one H100.", "r²SCAN single point of the host alone in the perfect supercell, with a search for lower electronic states, in our DFT code (252 atoms): 57 s on one H100.", "RPBE single point of the defect in the perfect supercell, with a search for lower electronic states, in our DFT code (253 atoms): 33 s on one H100.", "RPBE single point of the host alone in the perfect supercell, with a search for lower electronic states, in our DFT code (252 atoms): 38 s on one H100."]}